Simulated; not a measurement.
{"reaction": "Pt(CH3)2(CO)2 + NH3 → PtH(CH3)2(NH2)(CO)2", "what": "Oxidative addition in the gas: the metal inserts into the N–H bond of NH3.", "about": "One reaction of two uncharged molecules in the gas. The first is a precursor for atomic layer or chemical vapour deposition, a fragment of one or the product of its earlier exchanges, and the other a co-reactant, etchant, by-product or radical that it may meet. Such reactions run where doses overlap, and are only analogues of those on a surface. The reaction was listed by rule, so the same pair may react faster in another way, and its molecules may never have been made. Each is taken as a monomer, though some, such as BH3 and many of Al's, dimerise. Formulas show which atoms are joined, and no multiple bonds.", "method": {"program": "PySCF 2.15.1, in Gaussian basis sets with density fitting. Elements beyond Kr have scalar-relativistic core potentials, and lighter ones no relativity.", "search": "The learned potential OrbMol-v2 searched each molecule's shapes, conformers and spins. It sought the path from random guesses with the bonds half made, and by drawing the free molecules together, and followed each saddle down on both sides. Isomers of one complex are taken to interconvert freely.", "structures": "The lowest few forms of each molecule and the lowest path's saddles were relaxed in ωB97X-D3(BJ), in def2-TZVP with def2-SVP on C and H. So were that path's intermediates, and the reactants' complex and the deepest one where the potential binds them by over 34 kJ/mol, in one whole spin. That functional also gave the harmonic vibrations (by finite differences), the dipoles, the Mayer bond orders and the Hirshfeld charges, whose free atoms are spherical, spin-restricted Hartree–Fock ones.", "energies": "Single points on those structures in def2-TZVPD, with no counterpoise correction. ωB97M-V is the main method, and each molecule has the spin that is lowest in it. Open shells are unrestricted, and so is a singlet saddle, pair's complex or molecule with a partly filled d shell, where ωB97X-D3(BJ) finds that lower. Those states were tested for stability only in that functional, from which the others start. The d⁰ molecules of Cr, Ru and Os were tested too, unless a doubt says otherwise, but are taken as open shells only where all four functionals prefer that by 8 kJ/mol or more, since exact exchange favours it. Other singlet molecules are restricted and untested. r²SCAN has no exact exchange, and usually puts barriers too low. Spin–orbit coupling is left out, but for the levels of free O, OH and halogen atoms, which are from separate first-order PBE0 runs in our DFT code.", "CCSD(T)": "On restricted Hartree–Fock orbitals with a frozen core, in def2-TZVPP, plus MP2's change on going to def2-QZVPP. It isn't extrapolated to a complete basis. Transition metals' outer s and p shells, and the d shells of Ga to Br and In to I, are correlated in these valence bases with no counterpoise correction, which overbinds their saddles and complexes (by up to 26 kJ/mol, or 39%, in a few tests in MP2).", "thermal_terms": "Ideal gases at 1 bar, of rigid rotors with unscaled harmonic vibrations, each in one conformer. The entropy of modes under about 100 cm⁻¹ is damped by Grimme's formula. All the methods share these terms.", "rates": "Transition-state theory from the free reactants over each saddle, with Eckart's tunnelling. That is in series with their meeting, as hard spheres 5 Å across, and with the products' parting, by detailed balance with such a meeting (or for a single product, with its falling apart at kT/h). They're forward rates, in the limit of high pressure, with any complex in a steady state. An error of 10 kJ/mol changes one eightfold at 300 °C. The shared entropies' error can be tenfold too, and isn't in the spread."}, "known_errors": ["Against measurements on small molecules, ωB97M-V missed three of our five marks. Its reaction enthalpies are off by 7 kJ/mol on average (8%) in 27 cases with no transition metal, which passed, and by 20 (24%) in 14 with one, which missed. Its 16 rates of abstraction are off threefold on average, which passed. Its 12 other rates are off twentyfold, and their changes between like cases by 106%, which missed. The worst are its only two of transition metals: Ti(NMe2)4 with NH3 is ten million times too slow, for no known reason, and Fe(CO)4 with H2, which changes spin, 20,000 times too fast. Its 20 activation energies are off by 7 kJ/mol (42%), which missed. In that order CCSD(T), which lacks that Ti case, is off by 6%, 16%, elevenfold, eightfold and 21%. Four more cases have no calculated rate. Nearly all the rates are of silanes and germanes, and none is of Mo, W, Ru, Rh or Ir, nor of an exchange between centres, a silylation, an addition to an oxo or a transfer of O.", "In 47 random cases with a rate, most of them small, a separate search from other random starts gave one over ten times higher in 1 (2%), by 300,000 times, and over ten times lower in 2.", "DFT refines only the potential's lowest saddle for a stage, unless that fails. "], "molecules": {"Pt(CH3)2(CO)2": {"spin": "singlet", "charges_e": ["Pt +0.27"], "dipole_D": 1.46, "symmetry_number": 2}, "NH3": {"spin": "singlet", "reacting_bonds": ["N–H 1.01 Å, order 1.00"], "charges_e": ["N -0.33"], "dipole_D": 1.7, "symmetry_number": 3}, "PtH(CH3)2(NH2)(CO)2": {"search": "This form is from a further search, which made its ligands change places. It's 12 kJ/mol under the first search's in ωB97M-V, from which the path was sought.", "spin": "singlet", "reacting_bonds": ["Pt–N 2.12 Å, order 0.66", "Pt–H 1.60 Å, order 0.80"], "charges_e": ["Pt +0.44"], "dipole_D": 1.75, "symmetry_number": 1}}, "the_parted_bond_in_the_product": "N–H 3.71 Å, order 0.11", "reaction_enthalpy_at_298_K_kJ_mol": {"ωB97M-V": 152.5, "PW6B95-D3(BJ)": 163.9, "PBE0-D3(BJ)": 155.5, "r²SCAN-D4": 142.6, "CCSD(T)": 139.9, "range": "24.0 kJ/mol, 16% of their mean size", "signs": "agree"}, "of_which_zero_point_kJ_mol": 3.6, "reaction_entropy_at_298_K_J_mol_K": -146.5, "ωB97M-V_reaction_free_energy_at_1_bar_kJ_mol": {"100 °C": 207.5, "200 °C": 222.4, "300 °C": 237.2, "400 °C": 251.9}, "paths": [{"whole_spin": "singlet", "tries": 192, "path": "The lowest found. A lower one may exist.", "stages": [{"saddle_between": "the reactants' complex and the product, by descents on the potential, whose saddle is like this one", "imaginary_mode_cm-1": "1354i", "enthalpy_over_the_free_reactants_at_298_K_kJ_mol": {"ωB97M-V": 277.6, "PW6B95-D3(BJ)": 281.3, "PBE0-D3(BJ)": 265.8, "r²SCAN-D4": 249.2, "CCSD(T)": 265.4, "range": "32.1 kJ/mol, 12% of their mean size", "signs": "agree"}, "of_which_zero_point_kJ_mol": -4.0, "entropy_at_298_K_J_mol_K": -150.4, "parting": ["N–H 1.51 Å, order 0.30"], "forming": ["Pt–N 2.16 Å, order 0.61", "Pt–H 1.63 Å, order 0.55"], "charge_on_the_first_reactants_atoms_e": 0.1, "structure_Å": "Pt 0.00 0.00 0.00; C 0.72 -2.04 0.38; H 0.96 -2.54 -0.57; H 1.65 -1.95 0.97; H 0.03 -2.69 0.93; C 1.51 0.06 -1.44; H 1.25 -0.52 -2.34; H 2.41 -0.39 -1.00; H 1.72 1.10 -1.73; C -1.29 -0.23 1.49; O -1.99 -0.42 2.36; C -1.25 -0.07 -1.45; O -1.95 -0.17 -2.34; N 1.41 1.11 1.22; H 2.30 0.74 0.90; H 1.25 0.81 2.17; H 0.31 1.58 0.30"}]}], "rates": {"°C": [100, 200, 300, 400], "log10_rate_constant_cm3_per_molecule_and_s": {"ωB97M-V": [-52.5, -44.3, -38.9, -35.0], "PW6B95-D3(BJ)": [-53.0, -44.7, -39.2, -35.3], "PBE0-D3(BJ)": [-50.8, -43.0, -37.8, -34.1], "r²SCAN-D4": [-48.5, -41.2, -36.3, -32.8], "CCSD(T)": [-50.8, -43.0, -37.8, -34.1], "range": [4.5, 3.5, 2.9, 2.5]}, "ωB97M-V_log10_chance_per_collision": [-43.2, -35.1, -29.7, -25.9], "ωB97M-V_limited_at_300_°C_by": "a saddle", "ωB97M-V_tunnelling_factor_at_the_highest_saddle": [4.4, 2.3, 1.7, 1.5]}, "doubts": ["A single product has to lose its energy in collisions, so at a reactor's low pressure the rate can be far lower, or the product may fall apart in another way.", "Some of these results are doubtful; see the notes after them."], "notes_on_the_results": {"doubts": ["The product's values are for its lowest isomer, whose new ligands are 175° apart. The path may end in a higher isomer that has them side by side, and no way between the two was sought."]}, "run_times": ["search over shapes, conformers and spins, with the learned potential OrbMol-v2, 3 runs (4 to 17 atoms): 12 to 130 s each on 4 vCPUs (AMD EPYC).", "ωB97X-D3(BJ) relaxations and vibrations, and single points in four functionals, in PySCF, 2 runs (13 to 17 atoms): 477 to 1,195 s each on 8 vCPUs (AMD EPYC).", "ωB97X-D3(BJ) relaxations and vibrations, and single points in four functionals, in PySCF (4 atoms): 16 s on 4 vCPUs (AMD EPYC).", "search for a reaction's path, with the learned potential OrbMol-v2, 3 runs (17 atoms): 344 to 626 s each on 16 vCPUs (AMD EPYC, Intel Xeon).", "ωB97X-D3(BJ) saddle search and vibrations, and single points in four functionals, in PySCF (17 atoms): 1,188 s on 8 vCPUs (AMD EPYC).", "CCSD(T) in a triple-zeta basis, and MP2 in that and a quadruple-zeta one, in PySCF, 2 runs (17 atoms): 3,238 to 6,706 s each on 32 vCPUs (Intel Xeon).", "CCSD(T) in a triple-zeta basis, and MP2 in that and a quadruple-zeta one, in PySCF (13 atoms): 2,012 s on 16 vCPUs (Intel Xeon).", "CCSD(T) in a triple-zeta basis, and MP2 in that and a quadruple-zeta one, in PySCF (4 atoms): 8 s on 4 vCPUs (AMD EPYC).", "search for forms with the ligands in other places, with the learned potential OrbMol-v2 (17 atoms): 37 s on 4 vCPUs (Intel Xeon).", "ωB97X-D3(BJ) relaxations and vibrations, and single points in four functionals, in PySCF, 2 runs (17 atoms): 626 to 728 s each on 16 vCPUs (AMD EPYC)."]}